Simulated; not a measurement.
{"formula": "Ti2NiSb2", "space_group": "P6_3/mmc", "property": "Bader charges", "method": {"name": "r²SCAN, with Bader's analysis of the density", "program": "our DFT code", "known_error": "In our tests on over 100 crystals, our DFT code's and VASP's mean charges of an element differed by 0.01 e in the median, and by about 0.3 e at most, in perchlorates, where our DFT code's match a calculation with all the electrons."}, "notes": ["Sites are numbered by element in the order of the structure's list, and are given only where an element's atoms differ by 0.05 e or more.", "A Bader charge is not an oxidation state: in a salt it's usually smaller, and in an alloy it also counts how the atoms share the space.", "Our own script averages the atoms' charges, and gives any maximum of the density on a bond between two like atoms of a non-metal or metalloid to those atoms.", "Electrons between the atoms, as in an electride, count as an atom's unless the density has a maximum there.", "The values leave out spin–orbit coupling."], "caution": "The crystal's structure or ground state is in some doubt; see the notes after the results.", "structure": {"cell": {"a": 4.206, "c": 11.986}, "sites": [["Ti", "4f", "1/3", "2/3", 0.6182], ["Ni", "2b", 0, 0, 0.25], ["Sb", "2a", 0, 0, 0], ["Sb", "2c", "1/3", "2/3", 0.25]], "relaxed_in": "r²SCAN", "starting_structure": "a guess, made by putting other elements into a known structure and scaling its cell"}, "values": {"mean_charges_e": {"Ti": 1.28, "Ni": -0.58, "Sb": -0.99}, "charges_of_unlike_sites_e": {"Sb1": -1.22, "Sb2": -0.76}, "mean_basin_volumes_Å3": {"Ti": 11.8, "Ni": 14.0, "Sb": 27.2}}, "ground_state": {"method": "r²SCAN", "program": "our DFT code", "energy_above_hull_meV_per_atom": 168, "magnetic_order": "antiferromagnetic"}, "notes_on_the_results": {"notes": ["The remaining notes are on the crystal's structure and ground state.", "Only some starts reach its moments, and DFT often gives such a metal moments that the real one lacks, so this one's may not be real."]}, "run_times": {"this_property": ["Our DFT code, r²SCAN single point with Bader charges (20 atoms, 288 k-points, spin-polarised): 88 s on 16 vCPUs (AMD EPYC)."]}}